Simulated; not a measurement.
{"material": "P4₂/mnm GeO₂(100) on F-43m BeSe(110)", "family": "junctions of semiconductors and insulators", "design": {"substrate": "BeSe", "film": "GeO2", "fit": 1}, "method": "One abrupt interface between two stoichiometric slabs in vacuum, at 0 K, with the film strained to the substrate. Indices are on the axes of each space group's standard setting. Each crystal was relaxed beforehand in r²SCAN+rVV10 in VASP. The learned potential PET-MAD ranked its faces and endings, and with D3 chose the arrangement, and but for magnetic metals and some other magnets set the film's thinning and inner displacements and each slab's far face, which DFT holds as they are. r²SCAN+rVV10 in our DFT code (PAW, 480 eV, dipole correction) relaxed up to 6 Å on each side of the interface, and the same atoms of each slab alone, for up to three pairs of endings. The values are those of the pair with the highest work of separation less the cost of its two cuts, which is the potential's less what the bare slabs gain in DFT. Band edges are those of the unstrained bulk crystals in HSE06, plus any spin–orbit shift from r²SCAN in VASP, lined up by the atoms' potentials in each slab's middle, and followed to the interface along any field there.", "check_against_measurements": {"summary": "The valence offsets were compared with published measurements on 103 pairs, whatever face was measured, and the conduction offsets on 40, many of them derived from measured gaps. They were 0.91 and 0.93 eV off (root mean square). Half of the valence offsets were within 0.38 eV, but 19 missed by over 1 eV, and the worst by 3.9 eV. Sorted afterwards, those with a face that is said to be made neutral by a partly filled plane, or with a warning of a field, did no better than predicting no change, and those with a gap of over 6 eV were about 1.2 eV off. The work and the dipole are unchecked. About a fifth of the library was added after this comparison: most of its magnets, ordered alloys and semimetals, every crystal of over 24 atoms, and those with Pr, Nd or a noble gas.", "properties": {"valence offset": {"bar": "missed, with a mean error in a change of 0.92 eV, against a bar of 0.35 and 1.76 for predicting no change", "least_change_taken_as_resolved": "0.95 eV"}, "conduction offset": {"bar": "missed, with a mean error in a change of 0.70 eV, against a bar of 0.35 and 1.42 for predicting no change", "least_change_taken_as_resolved": "0.95 eV"}}}, "known_limit": "Our DFT code often warns that a k-mesh, which is shifted off Γ, lacks the crystal's symmetry. For 107 bulk crystals with that warning, the HSE06 gaps were within 0.1 eV of VASP's. Its effect on the slabs is untested.", "warnings": ["Nothing tests how far the two crystals would react in time, or whether this interface could be grown. Other faces, endings or oxygen contents can give very different values."], "caution": "Some of these results are doubtful; see the notes after them.", "substrate": {"formula": "BeSe", "space_group": "F-43m", "lattice_lengths_A": [5.156, 5.156, 5.156], "face": "(110)", "cells_in_the_ending": 1, "outer_planes_before_relaxing": "BeSe, BeSe at 1.8 Å", "on_the_relaxed_bare_face": "each element's outermost atom lies at a depth of 0.0 Å for Se and 0.5 Å for Be", "hse06_gap_eV": 3.34, "r2scan_rvv10_gap_without_spin_orbit_coupling_eV": 3.06, "spin_orbit_coupling_included": true, "bare_ionisation_energy_eV": 6.39, "bare_electron_affinity_eV": 3.05}, "film": {"formula": "GeO2", "space_group": "P4_2/mnm", "lattice_lengths_A": [4.4, 4.4, 2.875], "face": "(100)", "cells_in_the_ending": 1, "outer_planes_before_relaxing": "O, Ge at 0.9 Å, O at 1.7 Å, O at 2.2 Å", "on_the_relaxed_bare_face": "each element's outermost atom lies at a depth of 0.0 Å for O and 0.9 Å for Ge", "note": "The lattice lengths are the unstrained crystal's, and the bare levels the strained film's.", "hse06_gap_eV": 3.75, "r2scan_rvv10_gap_without_spin_orbit_coupling_eV": 2.51, "spin_orbit_coupling_included": true, "bare_ionisation_energy_eV": 9.38, "bare_electron_affinity_eV": 5.63}, "fit": "3 cells of GeO₂(100) on 2 of BeSe(110), with [01-1] along [001], in 37.6 Å² and 112 atoms; the film is strained by +3.5% and −4.3% in the plane and +0.7% along its normal", "values": {"valence_offset_eV": -2.96, "conduction_offset_eV": -2.55, "work_of_separation_J_per_m2": 0.93, "shortest_distance_across_A": 1.5, "interface_dipole_eV": 0.02, "alignment": "staggered (type II), with the lower conduction edge in GeO₂ and the higher valence edge in BeSe"}, "standard_errors": {}, "definitions": {"valence_offset_eV": "The film's valence edge less the substrate's.", "conduction_offset_eV": "The film's conduction edge less the substrate's.", "work_of_separation_J_per_m2": "The energy to part the interface into two relaxed slabs, with the film still strained.", "shortest_distance_across_A": "The shortest distance between an atom of the substrate and one of the film.", "interface_dipole_eV": "How far joining raises the film's levels against the substrate's, from where a common vacuum level puts them."}, "search": ["the learned potential PET-MAD, with D3's dispersion, relaxed 32 placings, and has a work of separation of 0.94 J/m² for this one", "BeSe ends, before relaxing and in one cell of its face, in BeSe, BeSe at 1.8 Å", "GeO₂ ends, before relaxing and in one cell of its face, in O, Ge at 0.9 Å, O at 1.7 Å, O at 2.2 Å"], "other_endings": [], "bonding": "shortest distance across 1.50 Å (O–Be, the film's atom first); contacts within 1.17 times their covalent radii and 0.7 Å of both atoms' shortest: O–Be 5.3 per nm² at 1.50–1.57 Å, Ge–Se 2.7 per nm² at 2.44 Å", "structure": {"cell_A": [[0.0, 5.156, 0.0], [-7.291, 0.0, 0.0], [0.0, 0.0, 50.4]], "symbols": "Be Se Be Se Be Se Be Se Be Se Be Se Be Se Be Se Be Se Be Se Be Se Be Se Be Se Be Se Be Se Be Se Be Se Be Se Be Se Be Se O Ge O O Ge O O Ge O O Ge O O Ge O O Ge O O Ge O O Ge O O Ge O O Ge O O Ge O O Ge O O Ge O O Ge O O Ge O O Ge O O Ge O O Ge O O Ge O O Ge O O Ge O O Ge O O Ge O O Ge O", "substrate_atoms": 40, "positions_from_the_learned_potential_A": [[-1.82, 2.21, 8.09], [-3.64, 1.21, 7.54], [-3.64, 0.01, 9.42], [-1.82, 3.87, 9.48], [-1.82, 2.57, 11.31], [-3.64, 1.28, 11.29], [-3.65, 0.0, 13.11], [-1.82, 3.87, 13.11], [-1.82, 2.58, 14.94], [-3.65, 1.29, 14.94], [-3.65, 0.0, 16.76], [-1.82, 3.87, 16.76], [-1.82, 2.58, 18.58], [-3.65, 1.29, 18.58], [-3.66, 0.01, 20.44], [-1.84, 3.88, 20.37], [-1.82, 2.52, 22.15], [-3.65, 1.26, 22.28], [-3.38, 5.03, 24.13], [-1.76, 3.61, 23.98], [-5.47, 2.21, 8.09], [-7.29, 1.21, 7.54], [-7.29, 0.01, 9.42], [-5.47, 3.87, 9.48], [-5.47, 2.57, 11.31], [-7.29, 1.28, 11.29], [-7.29, 0.0, 13.11], [-5.47, 3.87, 13.11], [-5.47, 2.58, 14.94], [-7.29, 1.29, 14.94], [-7.29, 0.0, 16.76], [-5.47, 3.87, 16.76], [-5.47, 2.58, 18.58], [-7.29, 1.29, 18.58], [-7.27, 5.12, 20.37], [-5.45, 3.84, 20.43], [-5.47, 2.56, 22.33], [-7.29, 1.31, 22.07], [-0.23, 0.1, 23.88], [-5.56, 4.16, 24.02], [-5.18, 4.67, 42.86], [-6.09, 0.8, 41.9], [-4.25, 0.82, 41.13], [-6.73, 5.06, 40.47], [-6.04, 3.45, 39.67], [-5.32, 1.89, 38.85], [-5.32, 4.47, 38.29], [-6.04, 0.88, 37.46], [-4.34, 0.71, 36.62], [-6.77, 5.01, 36.09], [-6.04, 3.45, 35.25], [-5.31, 1.9, 34.41], [-5.31, 4.48, 33.87], [-6.04, 0.88, 33.03], [-4.34, 0.71, 32.2], [-6.77, 5.01, 31.66], [-6.04, 3.45, 30.82], [-5.33, 1.89, 29.96], [-5.33, 4.44, 29.43], [-6.08, 0.81, 28.6], [-4.34, 0.72, 27.89], [-6.76, 4.86, 27.15], [-5.89, 3.33, 26.3], [-5.16, 1.81, 25.58], [-0.32, 1.23, 42.86], [-1.23, 2.52, 41.9], [-6.68, 2.54, 41.13], [-1.87, 1.62, 40.47], [-1.18, 0.02, 39.67], [-0.46, 3.61, 38.85], [-0.46, 1.03, 38.29], [-1.18, 2.59, 37.46], [-6.77, 2.43, 36.62], [-1.91, 1.57, 36.09], [-1.18, 0.02, 35.25], [-0.45, 3.62, 34.41], [-0.45, 1.04, 33.87], [-1.18, 2.59, 33.03], [-6.77, 2.43, 32.2], [-1.91, 1.57, 31.66], [-1.18, 0.02, 30.82], [-0.44, 3.63, 29.96], [-0.48, 1.04, 29.38], [-1.14, 2.66, 28.58], [-6.77, 2.37, 27.66], [-1.94, 1.72, 27.22], [-1.21, 0.23, 26.4], [-0.42, 0.97, 25.08], [-2.75, 2.95, 42.86], [-3.66, 4.24, 41.9], [-1.82, 4.26, 41.13], [-4.3, 3.34, 40.47], [-3.61, 1.73, 39.67], [-2.89, 0.18, 38.85], [-2.89, 2.75, 38.29], [-3.61, 4.31, 37.46], [-1.91, 4.15, 36.62], [-4.34, 3.29, 36.09], [-3.61, 1.73, 35.25], [-2.88, 0.18, 34.41], [-2.88, 2.76, 33.87], [-3.61, 4.31, 33.03], [-1.91, 4.15, 32.2], [-4.34, 3.29, 31.66], [-3.61, 1.73, 30.82], [-2.88, 0.19, 29.99], [-2.86, 2.78, 29.42], [-3.59, 4.32, 28.65], [-1.87, 4.25, 27.72], [-4.24, 3.38, 27.18], [-3.69, 1.68, 26.53], [-2.97, 0.39, 25.55]], "relaxed_positions_A": [[-1.82, 2.21, 8.09], [-3.64, 1.21, 7.54], [-3.64, 0.01, 9.42], [-1.82, 3.87, 9.48], [-1.82, 2.57, 11.31], [-3.64, 1.28, 11.29], [-3.65, 0.0, 13.11], [-1.82, 3.87, 13.11], [-1.82, 2.58, 14.94], [-3.65, 1.29, 14.94], [-3.65, 0.0, 16.76], [-1.82, 3.87, 16.76], [-1.82, 2.58, 18.58], [-3.65, 1.29, 18.58], [-3.65, 0.02, 20.43], [-1.84, 3.88, 20.39], [-1.81, 2.53, 22.16], [-3.64, 1.26, 22.3], [-3.38, 5.05, 24.14], [-1.75, 3.62, 24.03], [-5.47, 2.21, 8.09], [-7.29, 1.21, 7.54], [-7.29, 0.01, 9.42], [-5.47, 3.87, 9.48], [-5.47, 2.57, 11.31], [-7.29, 1.28, 11.29], [-7.29, 0.0, 13.11], [-5.47, 3.87, 13.11], [-5.47, 2.58, 14.94], [-7.29, 1.29, 14.94], [-7.29, 0.0, 16.76], [-5.47, 3.87, 16.76], [-5.47, 2.58, 18.58], [-7.29, 1.29, 18.58], [-7.27, 5.13, 20.36], [-5.45, 3.85, 20.44], [-5.46, 2.56, 22.31], [-7.28, 1.32, 22.08], [-0.22, 0.15, 23.89], [-5.56, 4.17, 24.02], [-5.19, 4.69, 42.86], [-6.1, 0.82, 41.9], [-4.26, 0.84, 41.13], [-6.73, 5.08, 40.47], [-6.05, 3.47, 39.67], [-5.33, 1.91, 38.85], [-5.33, 4.49, 38.29], [-6.05, 0.9, 37.46], [-4.34, 0.73, 36.62], [-6.77, 5.03, 36.09], [-6.05, 3.47, 35.25], [-5.32, 1.92, 34.41], [-5.32, 4.5, 33.87], [-6.05, 0.9, 33.03], [-4.34, 0.73, 32.2], [-6.77, 5.03, 31.66], [-6.05, 3.47, 30.82], [-5.34, 1.9, 29.99], [-5.33, 4.46, 29.45], [-6.09, 0.83, 28.59], [-4.34, 0.74, 27.91], [-6.77, 4.89, 27.17], [-5.91, 3.34, 26.3], [-5.18, 1.81, 25.61], [-0.33, 1.25, 42.86], [-1.24, 2.54, 41.9], [-6.69, 2.56, 41.13], [-1.87, 1.64, 40.47], [-1.19, 0.04, 39.67], [-0.47, 3.63, 38.85], [-0.47, 1.06, 38.29], [-1.19, 2.61, 37.46], [-6.77, 2.45, 36.62], [-1.91, 1.59, 36.09], [-1.19, 0.04, 35.25], [-0.46, 3.64, 34.41], [-0.46, 1.06, 33.87], [-1.19, 2.61, 33.03], [-6.77, 2.45, 32.2], [-1.91, 1.59, 31.66], [-1.19, 0.04, 30.82], [-0.46, 3.65, 29.98], [-0.48, 1.06, 29.41], [-1.15, 2.68, 28.58], [-6.78, 2.4, 27.69], [-1.95, 1.72, 27.25], [-1.23, 0.23, 26.39], [-0.43, 1.02, 25.09], [-2.76, 2.97, 42.86], [-3.67, 4.26, 41.9], [-1.83, 4.28, 41.13], [-4.3, 3.36, 40.47], [-3.62, 1.75, 39.67], [-2.9, 0.2, 38.85], [-2.9, 2.77, 38.29], [-3.62, 4.33, 37.46], [-1.91, 4.17, 36.62], [-4.34, 3.31, 36.09], [-3.62, 1.76, 35.25], [-2.89, 0.2, 34.41], [-2.89, 2.78, 33.87], [-3.62, 4.33, 33.03], [-1.91, 4.17, 32.2], [-4.34, 3.31, 31.66], [-3.62, 1.76, 30.82], [-2.89, 0.2, 30.01], [-2.87, 2.8, 29.44], [-3.6, 4.34, 28.65], [-1.89, 4.26, 27.75], [-4.25, 3.39, 27.19], [-3.7, 1.71, 26.54], [-2.98, 0.4, 25.57]], "largest_force_eV_per_A": 0.019}, "notes_on_the_results": {"warnings": ["The joined cell has rearranged, moving an atom of O in GeO₂ by 2.6 Å, and another search could end elsewhere.", "The crystals have begun to react or mix, and the values include that. These atoms have lost at least half of their shortest bonds to their own crystal, and are bonded to the other: 1 O of GeO₂ (from Ge to Be)."]}, "run_times": ["structure search with the learned potential PET-MAD and D3 (112 atoms): 423 s on 16 vCPUs (AMD EPYC).", "r²SCAN+rVV10 potentials and edges of a bulk crystal in our DFT code, 2 runs (2 to 6 atoms): 4 to 5 s each on 16 vCPUs (AMD EPYC, Intel Xeon).", "HSE06 band edges of a bulk crystal in our DFT code, 2 runs (2 to 6 atoms): 5 to 9 s each on 16 vCPUs (AMD EPYC).", "r²SCAN+rVV10 relaxation of a slab in our DFT code, 3 runs (40 to 112 atoms): 143 to 330 s each on 16 vCPUs (Intel Xeon).", "r²SCAN+rVV10 single point of a slab in our DFT code, 3 runs (40 to 112 atoms): 18 to 328 s each on 16 vCPUs (Intel Xeon)."]}